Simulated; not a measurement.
{"formula": "Ba3Al10GeO20", "space_group": "C2/m", "property": "phonon spectrum", "method": {"name": "harmonic phonons by finite displacements in r²SCAN", "program": "The DFT code for the forces and phonopy 4.13 for the interpolation, with our own scripts for the force constants and sums", "known_error": "In our tests of r²SCAN on insulators without moments, the highest optical frequency at Γ, without any longitudinal shift, was typically 1.3% from the measured one (91 crystals) and the entropy at 298 K 1.2% (62), with nine in ten within about 6 and 4%, but one soft polar mode was 30% too low."}, "notes": ["The force constants are from frozen waves at 9 distinct wavevectors, on a superlattice that is at least 19 Å across.", "The LO–TO splitting is from Born charges and ε∞ found by perturbation theory with r²SCAN.", "The optical frequencies at Γ are without the shift of the longitudinal modes.", "The sums over the modes are given whether or not the crystal survives to each temperature, and leave out anharmonicity and thermal expansion.", "An instability between the calculated wavevectors could be missed, as could a weak one to a uniform strain.", "The Debye temperature is that of a Debye spectrum with the same mean frequency, and can lie far from the usual one, which rests on the sound waves.", "The dispersion's lines are in the reciprocal axes of the conventional cell, and run from Γ up to the wave that doubles the primitive cell. A point with * is interpolated, which is least sure for the lowest branches, and can make a real mode imaginary. At ζ = 0 the longitudinal modes have their shift for that direction. Only the lowest and the highest modes are listed, and … stands for the rest.", "Wavevectors q are in the reciprocal axes of the conventional cell.", "The remaining notes are on the crystal's structure and ground state.", "The gap in r²SCAN is typically 20 to 30% too narrow, by our tests."], "structure": {"cell": {"a": 15.6, "b": 11.344, "c": 4.956, "beta": 107.66}, "sites": [["Ba", "2a", 0, 0, 0], ["Ba", "4i", 0.2785, 0, 0.2527], ["Al", "4h", 0, 0.366, 0.5], ["Al", "8j", 0.1359, 0.2888, 0.1656], ["Al", "8j", 0.1466, 0.14, 0.6609], ["Ge", "2b", 0, 0.5, 0], ["O", "4i", 0.1056, 0, 0.5364], ["O", "4i", 0.4376, 0, 0.6157], ["O", "8j", 0.0693, 0.3809, 0.8922], ["O", "8j", 0.0855, 0.2569, 0.4387], ["O", "8j", 0.138, 0.1526, 0.0039], ["O", "8j", 0.2392, 0.3572, 0.3091]], "relaxed_in": "r²SCAN", "starting_structure": "a guess, made by putting other elements into another crystal's structure, and relaxing or resizing it with learned potentials"}, "values": {"has_imaginary_modes": false, "highest_frequency_cm-1": 991, "optical_frequencies_at_gamma_cm-1": [70, 78, 82, 84, 91, 104, 109, 120, 138, 152, 156, 157, 166, 170, 177, 186, 194, 199, 213, 219, 221, 226, 227, 240, 247, 265, 276, 277, 279, 280, 282, 298, 302, 310, 316, 322, 340, 343, 352, 354, 357, 359, 364, 367, 376, 385, 386, 401, 416, 429, 433, 442, 449, 453, 467, 477, 477, 477, 496, 517, 517, 526, 530, 538, 542, 549, 558, 572, 575, 583, 593, 626, 631, 639, 643, 650, 672, 673, 679, 700, 707, 716, 725, 732, 735, 764, 766, 805, 826, 830, 830, 842, 852, 857, 859, 893, 915, 938, 946], "highest_longitudinal_frequency_at_gamma_cm-1": 989, "frequencies_at_zone_boundary_cm-1": {"q = (1, 0, 0)": [51, 64, 73, 75, 76, 80, 96, 96, 98, 113, 119, 129, 133, 140, 142, 152, 175, 175, 182, 184, 205, 213, 213, 220, 230, 240, 251, 265, 273, 277, 278, 280, 280, 283, 300, 308, 313, 318, 329, 330, 337, 346, 346, 350, 361, 367, 371, 377, 387, 388, 417, 420, 428, 429, 440, 440, 450, 470, 473, 478, 501, 505, 512, 530, 536, 537, 538, 545, 545, 564, 569, 572, 592, 610, 611, 642, 645, 645, 659, 660, 670, 702, 707, 712, 713, 725, 740, 746, 762, 771, 827, 827, 828, 830, 839, 840, 869, 895, 895, 902, 926, 991], "q = (1, 0, 1/2)": [54, 64, 83, 83, 83, 89, 100, 111, 124, 130, 142, 152, 158, 164, 164, 175, 186, 190, 191, 196, 196, 212, 220, 226, 236, 240, 240, 247, 263, 268, 276, 283, 284, 289, 295, 301, 304, 315, 316, 317, 322, 326, 347, 348, 354, 362, 367, 384, 385, 386, 395, 404, 406, 425, 428, 437, 443, 450, 458, 461, 462, 471, 484, 509, 522, 537, 539, 550, 558, 562, 573, 588, 626, 632, 643, 645, 650, 653, 678, 680, 685, 692, 701, 724, 733, 733, 734, 756, 763, 777, 822, 824, 828, 830, 848, 849, 880, 886, 908, 912, 922, 928], "q = (1/2, 1/2, 0)": [59, 61, 65, 67, 71, 84, 92, 100, 106, 115, 127, 132, 134, 144, 149, 164, 168, 175, 178, 186, 197, 211, 215, 226, 233, 238, 246, 256, 261, 266, 274, 278, 283, 290, 294, 309, 316, 326, 333, 334, 343, 345, 345, 351, 356, 374, 376, 382, 384, 388, 410, 414, 428, 429, 437, 441, 453, 470, 471, 484, 493, 513, 517, 526, 526, 536, 541, 546, 552, 562, 568, 572, 586, 601, 625, 640, 645, 652, 655, 669, 676, 681, 708, 714, 719, 720, 732, 737, 770, 777, 805, 826, 833, 838, 848, 854, 869, 878, 900, 900, 953, 968], "q = (1/2, 1/2, 1/2)": [59, 71, 76, 83, 84, 88, 106, 114, 121, 141, 145, 147, 154, 155, 174, 177, 177, 186, 200, 203, 204, 208, 215, 225, 233, 234, 244, 246, 268, 279, 280, 281, 282, 290, 296, 303, 306, 307, 310, 317, 318, 343, 345, 350, 356, 365, 369, 370, 373, 378, 395, 408, 412, 420, 421, 425, 439, 444, 455, 473, 475, 489, 492, 508, 513, 531, 544, 550, 551, 562, 575, 592, 616, 623, 638, 653, 661, 665, 667, 670, 688, 699, 705, 716, 728, 733, 749, 750, 762, 782, 817, 823, 828, 831, 848, 850, 882, 886, 906, 914, 919, 930], "q = (0, 0, 1/2)": [70, 70, 70, 84, 84, 84, 109, 117, 122, 133, 147, 155, 156, 162, 162, 174, 178, 181, 188, 192, 193, 202, 210, 241, 246, 250, 254, 257, 260, 266, 278, 282, 283, 285, 295, 302, 303, 318, 318, 328, 328, 335, 338, 343, 357, 362, 363, 371, 378, 390, 391, 404, 404, 418, 422, 434, 438, 445, 456, 459, 472, 488, 495, 510, 514, 534, 545, 546, 551, 564, 581, 592, 611, 624, 643, 646, 660, 665, 668, 673, 683, 686, 715, 723, 728, 735, 746, 758, 763, 778, 820, 820, 826, 828, 848, 855, 878, 883, 908, 914, 923, 928]}, "dispersion_cm-1": {"(ζ, 0, 0)": {"ζ = 0": [0, 0, 0, 70, 78, 82, 85, 96, 104, 110, 120, 146, 152, 157, 165, 166, 170, "…", 860, 893, 915, 946, 990], "ζ = 1/2*": [43, 43, 59, 70, 77, 85, 86, 98, 101, 107, 128, 130, 141, 143, 149, 166, "…", 877, 894, 912, 937, 990], "ζ = 1": [51, 64, 73, 75, 76, 80, 96, 96, 98, 113, 119, 129, 133, 140, 142, "…", 895, 895, 902, 926, 991]}, "(0, ζ, 0)": {"ζ = 0": [0, 0, 0, 70, 78, 82, 84, 91, 109, 120, 123, 138, 156, 157, 157, 167, 170, 177, "…", 893, 912, 915, 938, 950], "ζ = 1/2*": [52, 62, 65, 71, 76, 82, 87, 97, 108, 110, 119, 136, 141, 144, 152, "…", 897, 900, 908, 932, 972], "ζ = 1": [51, 64, 73, 75, 76, 80, 96, 96, 98, 113, 119, 129, 133, 140, 142, "…", 895, 895, 902, 926, 991]}, "(0, 0, ζ)": {"ζ = 0": [0, 0, 0, 70, 78, 82, 85, 102, 104, 109, 120, 140, 152, 157, 166, 169, 170, "…", 893, 900, 915, 946, 948], "ζ = 1/4": [64, 66, 74, 75, 78, 83, 99, 110, 115, 124, 127, 144, 151, 159, 161, "…", 891, 896, 915, 935, 942], "ζ = 1/2": [70, 70, 71, 84, 84, 84, 109, 117, 122, 133, 147, 155, 156, 162, 162, 174, 178, "…", 883, 908, 914, 923, 928]}}, "density_of_states": {"bin_width_cm-1": 50, "percent_of_modes": [0, 6, 6, 7, 7, 8, 8, 7, 6, 5, 6, 4, 4, 5, 5, 2, 5, 3, 3, 1]}, "mean_frequency_cm-1": 442, "mean_frequency_by_element_cm-1": {"Ba": 101, "Al": 469, "Ge": 297, "O": 488}, "debye_temperature_of_the_mean_frequency_K": 849, "widest_gap_cm-1": 21, "branch_groups": [{"branches": 90, "range_cm-1": [0, 783], "kinetic_energy_percent": {"O": 56, "Al": 30}}, {"branches": 12, "range_cm-1": [804, 991], "kinetic_energy_percent": {"O": 77, "Al": 23}}], "zero_point_energy_meV_per_atom": 82.3, "vibrational_free_energy_meV_per_atom": {"50 K": 82, "100 K": 81, "200 K": 74, "298 K": 61, "600 K": -13, "1000 K": -164}, "vibrational_entropy_J_per_K_mol_atoms": {"50 K": 1.0, "100 K": 3.7, "200 K": 10.1, "298 K": 16.0, "600 K": 30.0, "1000 K": 41.8}, "isochoric_heat_capacity_J_per_K_mol_atoms": {"50 K": 2.2, "100 K": 6.0, "200 K": 12.7, "298 K": 17.0, "600 K": 22.3, "1000 K": 23.9}, "isochoric_specific_heat_at_298_K_J_per_g_K": 0.539, "mean_on_site_force_constant_N_per_m": {"Ba": 106, "Al": 425, "Ge": 487, "O": 278}, "rms_displacement_along_one_axis_at_298_K_Å": {"Ba": 0.087, "Al": 0.064, "Ge": 0.056, "O": 0.08}, "rms_displacement_along_one_axis_at_0_K_Å": {"Ba": 0.037, "Al": 0.043, "Ge": 0.033, "O": 0.055}, "rms_displacement_by_axis_at_298_K_Å": {"Ba": {"a": 0.08, "b": 0.095, "c": 0.092}, "Al": {"a": 0.066, "b": 0.063, "c": 0.062}, "Ge": {"a": 0.062, "b": 0.056, "c": 0.05}, "O": {"a": 0.083, "b": 0.078, "c": 0.08}}}, "ground_state": {"method": "r²SCAN", "program": "dft", "energy_above_hull_meV_per_atom": 0, "magnetic_order": "none"}, "notes_on_the_results": {"notes": ["The zone's boundary is listed only where a wave doubles the cell. The softest mode there has 69% of its kinetic energy on Ba and 21% on O, and moves the atoms mostly along b. Ba moves furthest."]}, "run_times": {"this_property": ["r²SCAN single point (34 atoms, 32 k-points): 25 s on 4 vCPUs (Intel Xeon).", "r²SCAN single point, 357 runs: from 11 s (34 atoms, 32 k-points) to 2.2 min (136 atoms, 8 k-points) on 16 vCPUs, summing to 3.5 h.", "r²SCAN DFPT permittivity and Born charges with their ground state (34 atoms, 24 k-points, further k-points of its own for the field's response): 27 s on 16 vCPUs (AMD EPYC).", "phonopy, phonon spectrum and thermal properties from given force constants (34 atoms): 9 s on 4 vCPUs (AMD EPYC).", "phonopy, phonon density of states from given force constants (34 atoms): 4 s on 4 vCPUs (AMD EPYC).", "phonopy, phonon dispersion from given force constants (34 atoms): 2 s on 4 vCPUs (AMD EPYC).", "Together these used 55 vCPU-hours."]}}